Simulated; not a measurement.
{"material": "R-3m Bi(0001) on Amm2 BaTiO₃(010)", "family": "metals on semiconductors and insulators", "design": {"substrate": "BaTiO3 Amm2", "film": "Bi", "fit": 1}, "method": "One abrupt interface between two stoichiometric slabs in vacuum, at 0 K, with the film strained to the substrate. Indices are on the axes of each space group's standard setting. Each crystal was relaxed beforehand in r²SCAN+rVV10 in VASP. The learned potential PET-MAD ranked its faces and endings, and with D3 chose the arrangement, and but for magnetic metals and some other magnets set the film's thinning and inner displacements and each slab's far face, which DFT holds as they are. r²SCAN+rVV10 in our DFT code (PAW, 480 eV, dipole correction) relaxed up to 6 Å on each side of the interface, and the same atoms of each slab alone, for up to three pairs of endings. The values are those of the pair with the highest work of separation less the cost of its two cuts, which is the potential's less what the bare slabs gain in DFT. Band edges are those of the unstrained bulk crystals in HSE06, plus any spin–orbit shift from r²SCAN in VASP, lined up by the atoms' potentials in each slab's middle, and followed to the interface along any field there.", "check_against_measurements": {"summary": "The barriers were compared with published measurements on 249 pairs, whatever face was measured and with a pair's two barriers related by its measured gap, and were 0.45 eV off for electrons and 0.53 for holes (root mean square), with the largest misses on wide gaps. Their differences between two substrates under one metal beat predicting none, though for electrons only narrowly without the gaps of over 5 eV, but those between two metals on one substrate didn't: they were 0.44 eV off against 0.38, though 70% of those measured at 0.2 eV or more had the right sign. The works were compared with those of 62 pairs, mostly from liquid drops on ceramics or glass and then raised by 28% (the median by which the solid metals' calculated surface energies exceed their liquids' measured surface tensions), and were 0.76 J/m² too high on average, most of all on nitrides, SiC and diamond, and their differences were worse than predicting none (1.04 against 0.54 J/m²). The dipole is unchecked. Where two metals' barriers were calculated to differ by 0.65 eV or more, the measured difference was typically a third of that, so a ranking of metals is the calculation's, and may not hold in real contacts. The 25 electron barriers that were calculated at 0.6 eV or less, with 1.5 eV or more for holes, were 0.5 eV too low on average. About a fifth of the library was added after this comparison: most of its magnets, ordered alloys and semimetals, every crystal of over 24 atoms, and those with Pr, Nd or a noble gas. Eleven electron barriers with those metals, seven of them Cr's, were then 0.77 eV off, or 0.43 without Cr on BN, which was 2.2 eV too low. Three more were stopped unfinished.", "properties": {"electron barrier": {"bar": "missed, with an error in a change of substrate of 0.63 eV, against a bar of 0.40 and 1.31 for predicting no change", "least_change_taken_as_resolved": "0.65 eV"}, "hole barrier": {"bar": "missed, with an error in a change of substrate of 0.80 eV, against a bar of 0.40 and 1.71 for predicting no change", "least_change_taken_as_resolved": "0.8 eV"}}, "failed": {"a barrier's change between two metals on one substrate": "an error of 0.44 eV, against a bar of 0.40 and 0.38 for predicting no change", "work of separation": "an error in a change of 1.04 J/m², against a bar of 0.45 and 0.54 for predicting no change"}}, "known_limit": "Against measurements of liquid metals on crystals with a gap, this method's works of separation did worse than predicting no change. They are those of ideal, clean faces, and can be many times the measured ones, above all on diamond, SiC and nitrides.", "warnings": ["Nothing tests how far the two crystals would react in time, or whether this interface could be grown. Other faces, endings or oxygen contents can give very different values."], "caution": "Some of these results are doubtful; see the notes after them.", "substrate": {"formula": "BaTiO3", "space_group": "Amm2", "lattice_lengths_A": [3.972, 5.668, 5.683], "face": "(010)", "cells_in_the_ending": 1, "outer_planes_before_relaxing": "O, BaTiO at 1.4 Å, O₂ at 2.8 Å (the cut goes through a plane of O₂, and leaves it partly filled, with O)", "on_the_relaxed_bare_face": "each element's outermost atom lies at a depth of 0.0 Å for O, 1.1 Å for Ba and 1.2 Å for Ti", "hse06_gap_eV": 3.52, "r2scan_rvv10_gap_without_spin_orbit_coupling_eV": 2.44, "spin_orbit_coupling_included": true, "bare_ionisation_energy_eV": 6.99, "bare_electron_affinity_eV": 3.47}, "film": {"formula": "Bi", "space_group": "R-3m", "lattice_lengths_A": [4.524, 4.524, 12.052], "face": "(0001)", "cells_in_the_ending": 1, "outer_planes_before_relaxing": "Bi, Bi at 1.6 Å", "note": "The lattice lengths are the unstrained crystal's, and the bare levels the strained film's.", "bare_work_function_eV": 4.22}, "fit": "5 cells of Bi(0001) on 4 of BaTiO₃(010), with [10-10] along [100], in 90.3 Å² and 170 atoms; the film is strained by +1.4% and +0.5% in the plane and −1.1% along its normal", "values": {"electron_barrier_eV": 0.57, "hole_barrier_eV": 2.95, "work_of_separation_J_per_m2": 0.36, "shortest_distance_across_A": 3.03, "interface_dipole_eV": 0.18}, "standard_errors": {}, "definitions": {"electron_barrier_eV": "The substrate's conduction edge less the Fermi level.", "hole_barrier_eV": "The Fermi level less the substrate's valence edge.", "work_of_separation_J_per_m2": "The energy to part the interface into two relaxed slabs, with the film still strained.", "shortest_distance_across_A": "The shortest distance between an atom of the substrate and one of the film.", "interface_dipole_eV": "How far joining raises the film's levels against the substrate's, from where a common vacuum level puts them."}, "search": ["the learned potential PET-MAD, with D3's dispersion, relaxed 32 placings, and has a work of separation of 0.42 J/m² for this one", "BaTiO₃ ends, before relaxing and in one cell of its face, in O, BaTiO at 1.4 Å, O₂ at 2.8 Å (the cut goes through a plane of O₂, and leaves it partly filled, with O)", "Bi ends, before relaxing and in one cell of its face, in Bi, Bi at 1.6 Å"], "other_endings": [], "bonding": "shortest distance across 3.03 Å (Bi–O, the film's atom first); contacts within 1.17 times their covalent radii and 0.7 Å of both atoms' shortest: Bi–Ba 3.3 per nm² at 3.65–4.03 Å", "structure": {"cell_A": [[-7.943, 0.0, 0.0], [-3.972, -11.367, 0.0], [0.0, 0.0, 44.8]], "symbols": "O Ba Ti O O O Ba Ti O O O Ba Ti O O O Ba Ti O O O Ba Ti O O O Ba Ti O O O Ba Ti O O O Ba Ti O O O Ba Ti O O O Ba Ti O O O Ba Ti O O O Ba Ti O O O Ba Ti O O O Ba Ti O O O Ba Ti O O O Ba Ti O O O Ba Ti O O O Ba Ti O O O Ba Ti O O O Ba Ti O O O Ba Ti O O O Ba Ti O O O Ba Ti O O O Ba Ti O O O Ba Ti O O O Ba Ti O O O Ba Ti O O O Ba Ti O O Bi Bi Bi Bi Bi Bi Bi Bi Bi Bi Bi Bi Bi Bi Bi Bi Bi Bi Bi Bi Bi Bi Bi Bi Bi Bi Bi Bi Bi Bi", "substrate_atoms": 140, "positions_from_the_learned_potential_A": [[-5.96, -4.27, 6.66], [-7.94, -5.68, 7.72], [-5.95, -3.06, 7.91], [-7.95, -2.67, 7.82], [-5.96, -4.17, 9.33], [-5.96, -1.25, 9.21], [-7.94, -2.83, 10.71], [-5.95, -0.08, 10.65], [-7.95, -5.62, 10.66], [-5.96, -1.33, 12.07], [-5.96, -4.17, 12.12], [-7.94, -5.68, 13.51], [-5.96, -2.9, 13.51], [-7.94, -2.76, 13.51], [-5.96, -4.17, 14.9], [-5.96, -1.33, 14.95], [-7.94, -2.83, 16.34], [-5.96, -0.06, 16.34], [-7.94, -5.61, 16.34], [-5.96, -1.33, 17.74], [-5.96, -4.17, 17.78], [-7.94, -5.68, 19.18], [-5.96, -2.9, 19.18], [-7.94, -2.76, 19.18], [-5.95, -4.16, 20.56], [-5.95, -1.33, 20.66], [-7.96, -2.82, 21.98], [-6.02, -0.07, 22.04], [-7.91, -5.59, 22.05], [-5.94, -1.23, 23.5], [-5.94, -4.14, 23.38], [-7.95, -5.63, 24.94], [-5.97, -3.0, 24.78], [-7.92, -2.65, 24.84], [-5.97, -4.2, 26.06], [-1.99, -4.27, 6.66], [-3.97, -5.68, 7.72], [-1.98, -3.06, 7.91], [-3.98, -2.67, 7.82], [-1.99, -4.17, 9.33], [-1.99, -1.25, 9.21], [-3.97, -2.83, 10.71], [-1.98, -0.08, 10.65], [-3.97, -5.62, 10.66], [-1.99, -1.33, 12.07], [-1.99, -4.17, 12.12], [-3.97, -5.68, 13.51], [-1.99, -2.9, 13.51], [-3.97, -2.76, 13.51], [-1.99, -4.17, 14.9], [-1.99, -1.33, 14.95], [-3.97, -2.83, 16.34], [-1.99, -0.06, 16.34], [-3.97, -5.61, 16.34], [-1.99, -1.33, 17.74], [-1.99, -4.17, 17.78], [-3.97, -5.68, 19.18], [-1.99, -2.9, 19.18], [-3.97, -2.76, 19.18], [-1.98, -4.16, 20.56], [-1.98, -1.33, 20.66], [-3.98, -2.81, 21.98], [-2.04, -0.07, 22.04], [-3.94, -5.6, 22.04], [-1.98, -1.23, 23.51], [-1.99, -4.15, 23.39], [-3.97, -5.64, 24.93], [-2.0, -3.0, 24.8], [-3.96, -2.64, 24.88], [-1.97, -4.19, 26.08], [-5.96, -9.95, 6.66], [-7.94, -11.36, 7.72], [-5.95, -8.74, 7.91], [-7.95, -8.35, 7.82], [-5.96, -9.85, 9.33], [-5.96, -6.93, 9.21], [-7.94, -8.51, 10.71], [-5.95, -5.77, 10.65], [-7.95, -11.3, 10.66], [-5.96, -7.01, 12.07], [-5.96, -9.85, 12.12], [-7.94, -11.36, 13.51], [-5.96, -8.58, 13.51], [-7.94, -8.45, 13.51], [-5.96, -9.85, 14.9], [-5.96, -7.01, 14.95], [-7.94, -8.52, 16.34], [-5.96, -5.74, 16.34], [-7.94, -11.29, 16.34], [-5.96, -7.01, 17.74], [-5.96, -9.85, 17.78], [-7.94, -11.36, 19.18], [-5.96, -8.58, 19.18], [-7.94, -8.45, 19.18], [-5.95, -9.84, 20.56], [-5.95, -7.01, 20.66], [-7.95, -8.5, 21.98], [-6.01, -5.75, 22.04], [-7.91, -11.27, 22.05], [-5.94, -6.91, 23.5], [-5.94, -9.83, 23.38], [-7.95, -11.31, 24.93], [-5.97, -8.68, 24.78], [-7.92, -8.33, 24.84], [-5.93, -9.87, 26.07], [-9.93, -9.95, 6.66], [-11.91, -11.36, 7.72], [-9.92, -8.74, 7.91], [-3.98, -8.35, 7.82], [-9.93, -9.85, 9.33], [-9.93, -6.93, 9.21], [-3.97, -8.51, 10.71], [-9.92, -5.77, 10.65], [-3.97, -11.3, 10.66], [-9.93, -7.01, 12.07], [-9.93, -9.85, 12.12], [-3.97, -11.36, 13.51], [-9.93, -8.58, 13.51], [-3.97, -8.45, 13.51], [-9.93, -9.85, 14.9], [-9.93, -7.01, 14.95], [-3.97, -8.52, 16.34], [-9.93, -5.74, 16.34], [-3.97, -11.29, 16.34], [-9.93, -7.01, 17.74], [-9.93, -9.85, 17.78], [-3.97, -11.36, 19.18], [-9.93, -8.58, 19.18], [-3.97, -8.45, 19.18], [-9.92, -9.84, 20.56], [-9.92, -7.01, 20.66], [-3.98, -8.5, 21.98], [-2.04, -5.75, 22.04], [-11.88, -11.28, 22.05], [-9.92, -6.91, 23.5], [-9.93, -9.83, 23.39], [-3.97, -11.32, 24.97], [-9.94, -8.68, 24.79], [-3.96, -8.31, 24.87], [-9.94, -9.86, 26.08], [-1.54, -4.32, 38.14], [-2.88, -6.59, 36.56], [-8.19, -6.6, 34.03], [-1.58, -4.33, 32.46], [-6.82, -8.89, 30.0], [-8.19, -6.64, 28.47], [-5.51, -6.59, 38.14], [-6.85, -8.86, 36.56], [-4.22, -8.88, 34.03], [-5.55, -6.6, 32.47], [-10.89, -11.13, 29.98], [-4.25, -8.89, 28.33], [-5.51, -11.14, 38.14], [-2.88, -2.04, 36.56], [-8.19, -2.06, 34.03], [-5.55, -11.15, 32.47], [-6.86, -4.33, 29.95], [-8.21, -2.06, 28.4], [-9.48, -8.87, 38.14], [-10.82, -11.14, 36.56], [-8.19, -11.15, 34.03], [-9.53, -8.87, 32.46], [-2.86, -2.09, 30.02], [-8.21, -11.17, 28.55], [-5.51, -2.05, 38.14], [-6.85, -4.32, 36.56], [-4.22, -4.33, 34.03], [-5.56, -2.05, 32.46], [-2.92, -6.62, 29.96], [-4.23, -4.3, 28.41]], "relaxed_positions_A": [[-5.96, -4.27, 6.66], [-7.94, -5.68, 7.72], [-5.95, -3.06, 7.91], [-7.95, -2.67, 7.82], [-5.96, -4.17, 9.33], [-5.96, -1.25, 9.21], [-7.94, -2.83, 10.71], [-5.95, -0.08, 10.65], [-7.95, -5.62, 10.66], [-5.96, -1.33, 12.07], [-5.96, -4.17, 12.12], [-7.94, -5.68, 13.51], [-5.96, -2.9, 13.51], [-7.94, -2.76, 13.51], [-5.96, -4.17, 14.9], [-5.96, -1.33, 14.95], [-7.94, -2.83, 16.34], [-5.96, -0.06, 16.34], [-7.94, -5.61, 16.34], [-5.96, -1.33, 17.74], [-5.96, -4.17, 17.78], [-7.94, -5.68, 19.18], [-5.96, -2.9, 19.18], [-7.94, -2.76, 19.18], [-5.95, -4.16, 20.55], [-5.95, -1.33, 20.65], [-7.95, -2.81, 21.99], [-6.01, -0.06, 22.03], [-7.92, -5.6, 22.03], [-5.95, -1.23, 23.49], [-5.93, -4.15, 23.35], [-7.95, -5.63, 24.95], [-5.96, -3.02, 24.76], [-7.93, -2.66, 24.8], [-5.98, -4.23, 26.02], [-1.99, -4.27, 6.66], [-3.97, -5.68, 7.72], [-1.98, -3.06, 7.91], [-3.98, -2.67, 7.82], [-1.99, -4.17, 9.33], [-1.99, -1.25, 9.21], [-3.97, -2.83, 10.71], [-1.98, -0.08, 10.65], [-3.97, -5.62, 10.66], [-1.99, -1.33, 12.07], [-1.99, -4.17, 12.12], [-3.97, -5.68, 13.51], [-1.99, -2.9, 13.51], [-3.97, -2.76, 13.51], [-1.99, -4.17, 14.9], [-1.99, -1.33, 14.95], [-3.97, -2.83, 16.34], [-1.99, -0.06, 16.34], [-3.97, -5.61, 16.34], [-1.99, -1.33, 17.74], [-1.99, -4.17, 17.78], [-3.97, -5.68, 19.18], [-1.99, -2.9, 19.18], [-3.97, -2.76, 19.18], [-1.98, -4.16, 20.56], [-1.98, -1.33, 20.65], [-3.98, -2.81, 21.99], [-2.03, -0.06, 22.04], [-3.94, -5.6, 22.03], [-1.98, -1.23, 23.49], [-1.99, -4.15, 23.37], [-3.97, -5.65, 24.95], [-1.99, -3.01, 24.78], [-3.97, -2.65, 24.85], [-1.97, -4.21, 26.05], [-5.96, -9.95, 6.66], [-7.94, -11.36, 7.72], [-5.95, -8.74, 7.91], [-7.95, -8.35, 7.82], [-5.96, -9.85, 9.33], [-5.96, -6.93, 9.21], [-7.94, -8.51, 10.71], [-5.95, -5.77, 10.65], [-7.95, -11.3, 10.66], [-5.96, -7.01, 12.07], [-5.96, -9.85, 12.12], [-7.94, -11.36, 13.51], [-5.96, -8.58, 13.51], [-7.94, -8.45, 13.51], [-5.96, -9.85, 14.9], [-5.96, -7.01, 14.95], [-7.94, -8.52, 16.34], [-5.96, -5.74, 16.34], [-7.94, -11.29, 16.34], [-5.96, -7.01, 17.74], [-5.96, -9.85, 17.78], [-7.94, -11.36, 19.18], [-5.96, -8.58, 19.18], [-7.94, -8.45, 19.18], [-5.95, -9.84, 20.55], [-5.95, -7.02, 20.65], [-7.95, -8.49, 21.99], [-6.0, -5.75, 22.03], [-7.92, -11.28, 22.03], [-5.95, -6.91, 23.49], [-5.94, -9.83, 23.35], [-7.95, -11.32, 24.92], [-5.96, -8.7, 24.77], [-7.93, -8.35, 24.81], [-5.96, -9.92, 26.02], [-9.93, -9.95, 6.66], [-11.91, -11.36, 7.72], [-9.92, -8.74, 7.91], [-3.98, -8.35, 7.82], [-9.93, -9.85, 9.33], [-9.93, -6.93, 9.21], [-3.97, -8.51, 10.71], [-9.92, -5.77, 10.65], [-3.97, -11.3, 10.66], [-9.93, -7.01, 12.07], [-9.93, -9.85, 12.12], [-3.97, -11.36, 13.51], [-9.93, -8.58, 13.51], [-3.97, -8.45, 13.51], [-9.93, -9.85, 14.9], [-9.93, -7.01, 14.95], [-3.97, -8.52, 16.34], [-9.93, -5.74, 16.34], [-3.97, -11.29, 16.34], [-9.93, -7.01, 17.74], [-9.93, -9.85, 17.78], [-3.97, -11.36, 19.18], [-9.93, -8.58, 19.18], [-3.97, -8.45, 19.18], [-9.93, -9.84, 20.56], [-9.92, -7.02, 20.65], [-3.98, -8.49, 21.99], [-2.03, -5.75, 22.03], [-11.89, -11.28, 22.03], [-9.92, -6.91, 23.49], [-9.92, -9.84, 23.37], [-3.97, -11.33, 24.99], [-9.92, -8.7, 24.78], [-3.97, -8.33, 24.84], [-9.94, -9.88, 26.04], [-1.55, -4.32, 38.16], [-2.89, -6.59, 36.58], [-8.21, -6.6, 34.05], [-1.58, -4.33, 32.47], [-6.82, -8.89, 30.07], [-8.21, -6.66, 28.51], [-5.53, -6.59, 38.16], [-6.86, -8.86, 36.58], [-4.23, -8.87, 34.05], [-5.56, -6.6, 32.47], [-10.89, -11.16, 30.04], [-4.23, -8.86, 28.39], [-5.53, -11.14, 38.16], [-2.89, -2.04, 36.58], [-8.21, -2.05, 34.05], [-5.56, -11.15, 32.48], [-6.87, -4.33, 30.02], [-8.21, -2.07, 28.41], [-9.5, -8.86, 38.16], [-10.83, -11.13, 36.58], [-8.21, -11.15, 34.05], [-9.53, -8.87, 32.46], [-2.86, -2.07, 30.1], [-8.2, -11.18, 28.56], [-5.53, -2.04, 38.16], [-6.86, -4.31, 36.58], [-4.23, -4.33, 34.05], [-5.56, -2.05, 32.46], [-2.92, -6.62, 30.08], [-4.21, -4.31, 28.48]], "largest_force_eV_per_A": 0.079}, "notes_on_the_results": {"warnings": ["BaTiO₃'s bare levels, and so the dipole, are those of its partly filled plane, and may be far from a real surface's. So may the line-up, where the crystals hardly bond.", "Bi has few states at its Fermi level, which its faces, strain or doping can therefore move, and it's calculated without spin–orbit coupling."]}, "run_times": ["structure search with the learned potential PET-MAD and D3 (170 atoms): 324 s on 16 vCPUs (AMD EPYC).", "r²SCAN+rVV10 potentials and edges of a bulk crystal in our DFT code (5 atoms): 17 s on 16 vCPUs (Intel Xeon).", "HSE06 band edges of a bulk crystal in our DFT code (5 atoms): 19 s on 16 vCPUs (Intel Xeon).", "r²SCAN+rVV10 relaxation of a slab in our DFT code, 3 runs (30 to 170 atoms): 35 to 459 s each on 16 vCPUs (AMD EPYC, Intel Xeon).", "r²SCAN+rVV10 single point of a slab in our DFT code, 2 runs (140 to 170 atoms): 387 to 606 s each on 60 vCPUs (Intel Xeon).", "r²SCAN+rVV10 single point of a slab in our DFT code (30 atoms): 45 s on 16 vCPUs (AMD EPYC)."]}